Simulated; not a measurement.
{"formula": "FrBePO4", "space_group": "Pnma", "property": "Bader charges", "method": {"name": "r²SCAN, with Bader's analysis of the density", "program": "our DFT code", "known_error": "In our tests on over 100 crystals, our DFT code's and VASP's mean charges of an element differed by 0.01 e in the median, and by about 0.3 e at most, in perchlorates, where our DFT code's match a calculation with all the electrons."}, "notes": ["A Bader charge is not an oxidation state: in a salt it's usually smaller, and in an alloy it also counts how the atoms share the space.", "Our own script averages the atoms' charges, and gives any maximum of the density on a bond between two like atoms of a non-metal or metalloid to those atoms.", "The values leave out spin–orbit coupling.", "The remaining notes are on the crystal's structure and ground state.", "Nearly all the compounds of Fr from which the hull is built are copies of like elements' compounds, so a missing competing phase is likelier than usual.", "The gap in r²SCAN is typically 20 to 30% too narrow, by our tests."], "structure": {"cell": {"a": 8.905, "b": 5.177, "c": 8.858}, "sites": [["Fr", "4c", 0.0072, 0.25, 0.1914], ["Be", "4c", 0.3285, 0.25, 0.9099], ["P", "4c", 0.179, 0.25, 0.5853], ["O", "4c", 0.0089, 0.25, 0.6055], ["O", "4c", 0.2555, 0.25, 0.7399], ["O", "8d", 0.2298, 0.0083, 0.4978]], "relaxed_in": "r²SCAN", "starting_structure": "a guess, made by putting other elements into another crystal's structure, with its cell estimated from like compounds, by learned potentials and a fit to DFT's volumes"}, "values": {"mean_charges_e": {"Fr": 0.91, "Be": 1.78, "P": 3.91, "O": -1.65}, "mean_basin_volumes_Å3": {"Fr": 36.8, "Be": 1.4, "P": 2.6, "O": 15.3}}, "ground_state": {"method": "r²SCAN", "program": "our DFT code", "energy_above_hull_meV_per_atom": 0, "magnetic_order": "none"}, "run_times": {"this_property": ["Our DFT code, r²SCAN single point with Bader charges (28 atoms, 90 k-points): 18 s on 16 vCPUs (Intel Xeon)."]}}